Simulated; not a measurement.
{"title": "In (adatom) + Ge (top layer) → In (top layer) + Ge (adatom), on Ge(001)-2×1", "sort": "incorporation of an adatom", "process": "epitaxy on Ge from the vapour, or its doping, pretreatment or contamination", "equation": "In (adatom) + Ge (top layer) → In (top layer) + Ge (adatom)", "surface": "Ge(001)-2×1: rows of dimers, eight to a cell. It is clean.", "series": [{"series": "incorporation of an adatom, as the dopant changes (crystal: Ge; face: (001)-2×1; cover: none)", "what_changes": "the dopant", "here": "In"}, {"series": "incorporation of an adatom, as the crystal changes (dopant: In; face: (001)-2×1; cover: none)", "what_changes": "the crystal", "here": "Ge"}], "method": {"slab": "The slab has 7 atomic layers, and was built at the bulk's r²SCAN+rVV10 lattice constants. Its lowest two layers are held, as is the underside's ending of H. The top's reconstruction and cover were chosen, and weren't tested against others. For this record DFT relaxed all but the 64 held atoms of the slab's 145 (InGe₁₁₂H₃₂), in a periodic cell of 16.00 by 16.00 Å at 90° (2.56 nm²) that is 25 Å high.", "dft": "Plane-wave PAW DFT in our DFT code, with a cutoff of 510 eV (around which the plane waves fade out), the single k-point (0.25, 0.25), Gaussian smearing of 0.02 eV and a dipole correction. Structures were converged on r²SCAN+rVV10's own forces, to 0.03 eV/Å unless a doubt says otherwise, by our optimiser, in which a learned potential only chooses the next point. Each energy is then a single point with a search for lower electronic states, magnetic ones included. The values in HSE06-D3(BJ), rev-vdW-DF2 and RPBE are such single points on r²SCAN+rVV10's structures, and not those methods' own minima or saddles. RPBE has no dispersion term, so can put a state that dispersion binds, as it does a large adsorbed molecule, far too high.", "search": "Where a state's sites or forms were searched, that was done with the potential PET-MAD (PET-MAD-S 1.6, learned from r²SCAN without spin), with D3(BJ) added. DFT relaxed the lowest few, and its lowest is given, passing over any that were seen to have split or swapped atoms. A lower form may exist.", "warnings": "The optimiser's points go through the program's interface for dynamics, which can warn of a trajectory's energy whenever the search jumps to an unrelated structure. A real change of electronic state at a given structure shows against its single point, and is then listed as a doubt."}, "known_errors": ["This sort of energy hasn't been checked against measurements.", "On our structures, mostly of non-metals, VASP's single points repeated 133 of r²SCAN+rVV10's barriers to 0.008 eV on average (1% of their mean size), and 159 reaction energies to 0.012 eV (1%). A finer k-mesh moved such values by under 0.01 eV on average (under 1%), and by 0.17 eV at most.", "Energies are electronic ones, extrapolated to no smearing, with no zero-point, thermal or entropy terms and no spin–orbit coupling. They hold for this slab and coverage, and the slab's size wasn't varied for this case."], "values": [{"quantity": "incorporation energy", "definition": "The change in energy as an adatom of In and one Ge atom of the top layer swap roles, which is negative where that is favoured. Each adatom is in the lowest place that was found near the site, other than those in which it enters the lattice, which can be lower. No path between the two was calculated.", "eV": {"r²SCAN+rVV10": 0.18, "HSE06-D3(BJ)": 0.29, "rev-vdW-DF2": 0.35, "RPBE": 0.47}, "agreement": "The slab's 3 methods with dispersion agree on the sign, and span 0.17 eV, or 94% of r²SCAN+rVV10's value. RPBE, without dispersion, has the same sign as r²SCAN+rVV10."}], "states": {"about": "All of these are r²SCAN+rVV10's, unless a key names another method. An atom's number is its place in the cell, and a bonded neighbour is any atom within about 1.3 times the sum of the covalent radii, which at a saddle can be a mere contact. Bader's charges are left out where their basins were doubtful, and on a slab with covalent bonds between like atoms, where their signs can mislead. Löwdin's are on another scale, and are too positive by the electrons that their orbitals miss, as their mean shows. Atoms' moments are Hirshfeld's. A slab's gap and edges are those of the whole thin slab at its k-points, surface states and underside included, so they aren't the material's own. Those points omit Γ, so they can overstate even the slab's gap, and serve only to compare states. The dipole is the whole cell's, and is positive where its positive end is on top.", "each": [{"state": "In as an adatom", "formula": "InGe₁₁₂H₃₂", "forms_relaxed_by_dft": 8, "bonded_neighbours_Å": {"In145": "Ge6 2.84, Ge10 2.92, Ge22 3.12", "Ge11": "Ge27 2.44, Ge23 2.44, Ge12 2.53"}, "loewdin_charges_e": {"In145": 0.26, "Ge11": 0.19, "mean of all atoms": 0.03}, "moments_muB": {"cell": 1.0, "Ge6": 0.29, "In145": 0.24}, "gap_eV": {"r²SCAN+rVV10": 0.39, "HSE06-D3(BJ)": 0.65}, "band_edges_from_the_vacuum_eV": {"r²SCAN+rVV10": {"highest_filled": -4.69, "lowest_empty": -4.3}, "HSE06-D3(BJ)": {"highest_filled": -4.71, "lowest_empty": -4.06}}, "dipole_e_Å": 0.07, "positions_Å": "Ge6 3.17 4.04 15.24; Ge10 3.35 7.95 15.50; Ge11 8.98 8.00 14.91; Ge12 11.37 8.00 15.74; Ge22 3.87 6.05 13.93; Ge23 8.08 5.88 14.12; Ge27 8.10 10.14 14.13; In145 4.65 5.76 16.94"}, {"state": "In in the top layer, and the Ge atom that it displaced as an adatom nearby", "formula": "InGe₁₁₂H₃₂", "forms_relaxed_by_dft": 8, "bonded_neighbours_Å": {"Ge145": "Ge4 2.49, Ge16 2.55, Ge32 2.58", "In11": "Ge23 2.66, Ge27 2.67, Ge12 2.67"}, "loewdin_charges_e": {"Ge145": 0.06, "In11": 0.29, "mean of all atoms": 0.03}, "moments_muB": {"cell": 1.0, "Ge8": 0.46}, "gap_eV": {"r²SCAN+rVV10": 0.52, "HSE06-D3(BJ)": 0.8}, "band_edges_from_the_vacuum_eV": {"r²SCAN+rVV10": {"highest_filled": -4.9, "lowest_empty": -4.38}, "HSE06-D3(BJ)": {"highest_filled": -4.97, "lowest_empty": -4.17}}, "dipole_e_Å": 0.0, "positions_Å": "Ge4 11.09 15.82 15.44; In11 9.33 8.01 15.35; Ge12 11.95 8.01 15.90; Ge16 11.35 12.08 15.45; Ge23 8.02 6.03 14.15; Ge27 8.04 10.01 14.14; Ge32 11.94 13.96 13.84; Ge145 12.66 14.09 16.31"}]}, "run_times": ["relaxations with the learned potential PET-MAD and D3(BJ), 2 runs (145 atoms): 193 to 512 s each on 8 vCPUs (AMD EPYC).", "a run of our DFT code that needed more memory, 16 runs (145 atoms): 415 to 1,922 s each on 16 vCPUs (AMD EPYC, Intel Xeon).", "r²SCAN+rVV10 relaxation in our DFT code, with the learned potential PET-MAD choosing the steps, 16 runs (145 atoms): 349 to 1,893 s each on 32 vCPUs (AMD EPYC, Intel Xeon).", "r²SCAN+rVV10 single point in our DFT code, with a search for lower electronic states, 16 runs (145 atoms): 326 to 2,010 s each on 16 vCPUs (AMD EPYC, Intel Xeon).", "rev-vdW-DF2 single point in our DFT code, with a search for lower electronic states, 2 runs (145 atoms): 401 to 549 s each on 16 vCPUs (Intel Xeon, Intel Xeon 6975P-C).", "RPBE single point in our DFT code, with a search for lower electronic states, 2 runs (145 atoms): 231 to 423 s each on 16 vCPUs (AMD EPYC, Intel Xeon 6975P-C).", "HSE06-D3(BJ) single point in our DFT code, with a search for lower electronic states (145 atoms): 2,031 s on 32 vCPUs (AMD EPYC 9755).", "HSE06-D3(BJ) single point in our DFT code, with a search for lower electronic states (145 atoms): 41 s on one H100."]}